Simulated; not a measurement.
{"title": "Native point defects in Mo3Al", "crystal": {"formula": "Mo3Al", "structure": "A15", "space group": "Pm-3n (223)", "r²SCAN conventional cell's edges in Å, and its angles": [4.946, 4.946, 4.946, 90.0, 90.0, 90.0]}, "method": "Plane-wave PAW DFT in our DFT code, in a periodic cell of 128 sites, at the perfect crystal's lattice at 0 K, with no spin–orbit coupling or zero-point energy. The learned potential PET-MAD proposed the starting structures, and gives none of the values. Structures and vibrations are r²SCAN's, without spin, with 0.25 eV of Gaussian smearing and k-points about 0.22 Å⁻¹ apart. Energies are single points on an interpolated mesh that is three times as fine, extrapolated from 0.15 eV of smearing to none, each with a search for lower electronic and magnetic states at 0.32 Å⁻¹. PBEsol and RPBE take those structures, scaled to their own volumes of the crystal. The smooth cutoff's middle is 450 eV in r²SCAN and 360 eV in the others. Each energy is corrected to zero pressure, by r²SCAN's stress and bulk modulus. The vibrations of 1 higher form were run separately, in 10 minutes on an H100, and aren't among its listed runs.", "lab_check": "This method missed its lab check. The main method differed from the measured values of 12 energies of vacancies' formation and migration by 12% on average; 5 elements' activation energies of self-diffusion by 3% on average; 5 elements' diffusion coefficients at high temperatures by a factor of 6.9 on average (all too low); 7 tracers' activation energies in compounds by 27% on average (5 too high); and 4 tracers' diffusion coefficients in compounds by a factor of 110 on average (all too low). Those are in Al, Co, Cu, Mo, MoSi2, Ni2Si, Ni3Al, NiAl, TiAl and W, and we found no firm value for Ru, Rh or Ir. Only the compounds' tracers were outside our limits. Compounds were taken as exactly stoichiometric, though a slight excess of one element can move their energies by more than these misses.", "our_tests": "In r²SCAN, in five or six crystals of high symmetry, cells of over twice the size moved 24 single defects' formation energies by 2% on average (0.13 eV at most), and 10 vacancies' barriers by 2% (0.08 eV). One of those cells' 9 searches for an interstitial missed its lowest form, by 0.2 eV. Denser k-points moved such energies by under 1% on average, and prefactors by up to threefold. A second search, on another potential, repeated 20 of 20 defects' barriers, and VASP's single points differed on 13 by under 1% on average (0.04 eV at most). A search can still miss a lower form or route. ", "about": "Defects are dilute and in equilibrium, which a real film may be far from at 400 °C or less. All methods take their entropies from r²SCAN's classical harmonic vibrations, with any under 1.0 THz raised to that, and with an even thermal expansion to first order. Electrons' and spins' entropies are left out. A compound's formation energies are effective ones: the slope of the Arrhenius plot of a defect's number at 300 °C, at a fixed composition, which is about zero for the defect that holds an excess. An excess of either element is held in solution, though a real crystal may shed it as another phase. Lengths are in Å, volumes in Å³, charges in e and moments in μB. Bader charges are rough, and are left out where the program found their basins unstable.", "search": "Each unlike site's vacancy or antisite was shaken, and an extra atom was tried in the holes and as dumbbells. DFT relaxed the lowest few of each. A compound's vacancy may fall lower by taking in an atom of the other element, which isn't sought here.", "supercell": [[9.8923, 9.8923, 0.0], [9.8923, 0.0, 9.8923], [9.8923, -9.8923, 0.0]], "perfect crystal, in r²SCAN": {"Al": {"mean Bader charge": 1.18, "mean Bader volume": 8.3}, "Mo": {"mean Bader charge": -0.39, "mean Bader volume": 17.4}}, "sets of far-apart defects that keep the composition, eV": {"the vacancies of one formula unit": {"r²SCAN": 12.9, "PBEsol": 12.92, "RPBE": 11.79}, "one antisite of each kind": {"r²SCAN": 2.73, "PBEsol": 2.7, "RPBE": 2.48}, "Mo's vacancy and interstitial": {"r²SCAN": 10.95, "PBEsol": 10.87, "RPBE": 10.07}, "Al's vacancy and interstitial": {"r²SCAN": 10.24, "PBEsol": 10.23, "RPBE": 9.51}}, "defects": [{"defect": "Al vacancy", "stoichiometric": {"effective formation energy, eV": {"r²SCAN": 3.08, "PBEsol": 3.14, "RPBE": 2.91}, "log10 of its share of the sites at 400 °C": {"r²SCAN": -22.8, "PBEsol": -23.2, "RPBE": -21.5}}, "0.2 at.% more Al": {"effective formation energy, eV": {"r²SCAN": 4.11, "PBEsol": 4.15, "RPBE": 3.84}, "log10 of its share of the sites at 400 °C": {"r²SCAN": -27.8, "PBEsol": -28.1, "RPBE": -25.8}}, "0.2 at.% more Mo": {"effective formation energy, eV": {"r²SCAN": 2.06, "PBEsol": 2.13, "RPBE": 1.98}, "log10 of its share of the sites at 400 °C": {"r²SCAN": -17.8, "PBEsol": -18.3, "RPBE": -17.2}}, "r²SCAN relaxation volume": -5.7, "in r²SCAN": {"parts": [{"part": "Al vacancy", "neighbours": {"Mo": "12 at 2.71"}, "neighbours in the perfect cell": {"Mo": "12 at 2.76"}, "neighbours' mean Bader charges": {"Mo": -0.28}}]}, "structure": {"elements, in order": "Al31Mo96", "positions": [[12.3619, -7.4227, 2.4693], [4.9461, -4.9463, 0.0004], [7.4187, -2.4741, 2.4739], [4.9041, -0.0003, 0.0004], [7.4186, 2.4736, 2.4736], [4.9463, 0.0001, 4.9464], [17.3147, -7.4233, 7.4226], [4.9461, 4.9461, 0.0004], [17.3154, -2.4697, 2.4697], [9.8922, -4.9889, -0.0001], [12.3662, -2.4735, 2.4739], [9.8922, -4.9461, 4.9459], [12.362, -2.4695, 7.4229], [9.8925, -0.0002, -0.0004], [12.366, 2.474, 2.4738], [9.8925, 0.0001, 4.9882], [12.3615, 2.4696, 7.4225], [9.8923, 4.9883, -0.0002], [12.3622, 7.4232, 2.4696], [9.8923, 4.9462, 4.946], [22.2584, -2.4736, 7.4187], [14.8385, -4.946, 4.9466], [17.311, -2.4741, 7.4186], [14.8809, 0.0, 0.0002], [17.3149, 2.4693, 2.4695], [14.8386, 0.0001, 4.9465], [17.3108, 2.4735, 7.4186], [14.8384, 4.9462, 4.9467], [17.315, 7.4224, 7.4231], [19.7848, 0.0001, 4.9031], [22.2583, 2.4739, 7.4186], [21.0081, 0.0003, 2.4201], [3.7023, 0.0002, 2.4794], [9.8922, -7.4718, 1.2236], [19.7847, 2.4792, 3.7021], [12.3713, -6.19, -0.0001], [2.4216, 1.2238, -0.0004], [16.075, 4.9432, 2.4734], [8.6565, -4.9478, 2.472], [4.9451, -2.4723, 1.2361], [14.836, 7.4193, 3.7099], [7.4127, -1.2354, 0.0001], [7.4241, -3.7123, 0.0002], [6.1805, -0.0003, 2.4685], [8.6573, -0.0003, 2.4795], [4.945, 2.472, 1.2358], [14.8358, -7.4192, 3.7096], [7.424, 3.7116, 0.0], [7.4127, 1.2347, -0.0001], [25.975, -0.0003, 7.4134], [8.6692, -0.0005, 7.4709], [14.841, -7.4192, 6.1829], [24.7318, 2.4721, 8.6569], [17.3115, -6.183, 4.9488], [7.4203, 1.2356, 4.9473], [16.0752, -4.9436, 2.4733], [8.6567, 4.9473, 2.472], [14.8398, -2.4721, 1.236], [14.8413, -2.473, 3.7098], [17.3635, -1.2238, 0.0003], [7.4131, 6.1898, 0.0002], [11.128, -4.9473, 2.4719], [13.6018, -4.9487, 2.4733], [9.8924, -2.48, 1.2349], [9.8923, -2.4683, 3.7117], [12.3722, -1.235, 0.0002], [12.3605, -3.7118, 0.0001], [21.0202, 4.9475, 7.42], [13.6018, -4.9433, 7.4195], [9.8923, -2.4792, 6.1899], [19.7846, 7.4713, 8.6685], [12.3646, -1.2354, 4.9475], [12.3653, -3.7093, 4.9488], [11.1274, 0.0001, 2.4795], [13.6041, 0.0003, 2.4686], [9.8924, 2.4796, 1.235], [9.8923, 2.4682, 3.7117], [12.3605, 3.712, 0.0001], [12.3721, 1.2351, -0.0001], [11.1163, -0.0001, 7.471], [13.5949, 0.0001, 7.4135], [9.8921, 2.4791, 6.19], [19.7842, -7.4716, 8.6685], [12.3653, 3.7097, 4.9488], [12.3645, 1.2359, 4.9475], [11.128, 4.9477, 2.472], [13.6018, 4.949, 2.4734], [9.8926, 7.4708, 1.2232], [19.7848, -2.479, 3.7018], [2.4211, -1.2232, -0.0002], [12.3715, 6.1903, 0.0001], [21.0202, -4.9474, 7.42], [13.6017, 4.9435, 7.4196], [19.7848, -2.4681, 6.1801], [19.7846, -2.4801, 8.6571], [22.2569, -1.2355, 4.945], [12.3653, 6.183, 4.9435], [16.0751, -4.9491, 7.4196], [18.5488, -4.9477, 7.42], [14.8359, -2.473, 6.1831], [14.8373, -2.4723, 8.657], [17.3126, -1.2358, 4.945], [17.3116, -3.7096, 4.9435], [16.0822, -0.0002, 2.4796], [18.5608, -0.0001, 2.4207], [14.8396, 2.472, 1.2359], [14.8411, 2.4732, 3.7098], [7.413, -6.1906, -0.0002], [17.3638, 1.223, 0.0], [16.073, -0.0003, 7.4242], [18.5498, -0.0002, 7.4121], [14.8357, 2.473, 6.183], [14.8371, 2.472, 8.6569], [17.3115, 3.7094, 4.9435], [17.3127, 1.2357, 4.9449], [16.075, 4.9486, 7.4197], [18.5488, 4.9472, 7.42], [14.8411, 7.4194, 6.1832], [24.732, -2.4722, 8.657], [7.4202, -1.2357, 4.9477], [17.3115, 6.1827, 4.949], [21.0198, 0.0002, 7.4121], [23.4966, 0.0001, 7.4243], [19.7846, 2.4683, 6.1804], [19.7847, 2.4796, 8.6571], [12.3654, -6.1827, 4.9433], [22.2568, 1.2358, 4.9448]]}}, {"defect": "Mo vacancy", "stoichiometric": {"effective formation energy, eV": {"r²SCAN": 3.27, "PBEsol": 3.26, "RPBE": 2.96}, "log10 of its share of the sites at 400 °C": {"r²SCAN": -22.9, "PBEsol": -22.8, "RPBE": -20.5}}, "0.2 at.% more Al": {"effective formation energy, eV": {"r²SCAN": 2.93, "PBEsol": 2.92, "RPBE": 2.65}, "log10 of its share of the sites at 400 °C": {"r²SCAN": -21.2, "PBEsol": -21.2, "RPBE": -19.1}}, "0.2 at.% more Mo": {"effective formation energy, eV": {"r²SCAN": 3.61, "PBEsol": 3.6, "RPBE": 3.27}, "log10 of its share of the sites at 400 °C": {"r²SCAN": -24.5, "PBEsol": -24.4, "RPBE": -22.0}}, "r²SCAN relaxation volume": -4.1, "in r²SCAN": {"parts": [{"part": "Mo vacancy", "neighbours": {"Mo": "2 at 2.39, 8 at 3.06", "Al": "4 at 2.70"}, "neighbours in the perfect cell": {"Mo": "2 at 2.47, 8 at 3.03", "Al": "4 at 2.76"}, "neighbours' mean Bader charges": {"Mo": -0.46, "Al": 1.0}}]}, "structure": {"elements, in order": "Al32Mo95", "positions": [[0.0485, -0.0001, 0.0468], [12.317, -7.4662, 2.473], [4.9445, -4.9473, -0.0003], [7.402, -2.4675, 2.473], [4.9472, 0.0001, 0.0109], [7.402, 2.4675, 2.4731], [4.9469, 0.0001, 4.9349], [17.313, -7.4189, 7.418], [4.9447, 4.9475, -0.0003], [17.3107, -2.4619, 2.473], [9.8925, -4.9443, -0.0003], [12.3707, -2.4744, 2.473], [9.8924, -4.9443, 4.9464], [12.3652, -2.4733, 7.4174], [9.8871, 0.0, -0.0015], [12.3706, 2.4746, 2.4731], [9.8869, 0.0, 4.9475], [12.3652, 2.4734, 7.4175], [9.8925, 4.9442, -0.0004], [12.3169, 7.4664, 2.4731], [9.8924, 4.9443, 4.9466], [22.2575, -2.4734, 7.4211], [14.8369, -4.9448, 4.9464], [17.313, -2.4734, 7.4204], [14.8557, 0.0001, 0.0055], [17.3106, 2.462, 2.4731], [14.8556, 0.0001, 4.9405], [17.3131, 2.4734, 7.4204], [14.8369, 4.9451, 4.9465], [17.3131, 7.419, 7.418], [19.833, 0.0, 4.899], [22.2574, 2.4735, 7.421], [3.6257, 0.0001, 2.4724], [9.8621, -7.3921, 1.2385], [19.7545, 2.5003, 3.7075], [12.3632, -6.1846, 0.0099], [2.5034, 1.2345, -0.0272], [16.0728, 4.9438, 2.473], [8.6544, -4.9405, 2.473], [4.9247, -2.4793, 1.2397], [14.817, 7.413, 3.7064], [7.4114, -1.2367, 0.0052], [7.4172, -3.7102, 0.0021], [6.1258, 0.0, 2.4731], [8.6477, 0.0, 2.473], [4.9248, 2.4794, 1.2397], [14.8171, -7.4128, 3.7065], [7.4173, 3.7102, 0.0021], [7.4115, 1.2367, 0.0053], [25.9694, 0.0, 7.4168], [8.6629, 0.0001, 7.4341], [14.8391, -7.4216, 6.1826], [24.7326, 2.4711, 8.6552], [17.3095, -6.1821, 4.9441], [7.4113, 1.2367, 4.9409], [16.0728, -4.9437, 2.4731], [8.6544, 4.9405, 2.4731], [14.8464, -2.4678, 1.2363], [14.8463, -2.4678, 3.7097], [17.3329, -1.2333, -0.0063], [7.4186, 6.1829, 0.0025], [11.1291, -4.9421, 2.473], [13.5947, -4.961, 2.473], [9.8901, -2.4697, 1.2378], [9.8901, -2.4697, 3.7081], [12.3676, -1.2351, 0.0032], [12.3646, -3.711, -0.0009], [21.0211, 4.9462, 7.4191], [13.6013, -4.9461, 7.4192], [9.8931, -2.4739, 6.1839], [19.7869, 7.4291, 8.6576], [12.3675, -1.2351, 4.9427], [12.3645, -3.7109, 4.9469], [11.1289, 0.0, 2.4731], [13.6101, 0.0001, 2.473], [9.8901, 2.4697, 1.238], [9.8901, 2.4697, 3.7084], [12.3646, 3.711, -0.0008], [12.3676, 1.2352, 0.0033], [11.1286, 0.0001, 7.4151], [13.6033, 0.0001, 7.4135], [9.893, 2.474, 6.1842], [19.7869, -7.4291, 8.6577], [12.3646, 3.7111, 4.9471], [12.3675, 1.2353, 4.9428], [11.129, 4.9422, 2.4731], [13.5947, 4.9612, 2.4731], [9.8621, 7.3917, 1.2385], [19.7544, -2.5005, 3.7077], [2.5033, -1.2345, -0.0271], [12.363, 6.1846, 0.01], [21.0211, -4.9461, 7.4192], [13.6014, 4.9462, 7.4192], [19.7869, -2.463, 6.1807], [19.7854, -2.4739, 8.6543], [22.2878, -1.2345, 4.9737], [12.3629, 6.1847, 4.9361], [16.0749, -4.9461, 7.4192], [18.5484, -4.9461, 7.4193], [14.8404, -2.4708, 6.1832], [14.8391, -2.4705, 8.6558], [17.3328, -1.2333, 4.9524], [17.3108, -3.7094, 4.9436], [16.132, 0.0, 2.473], [18.6321, 0.0003, 2.4728], [14.8463, 2.4679, 1.2364], [14.8462, 2.4679, 3.7098], [7.4185, -6.1828, 0.0025], [17.333, 1.2334, -0.0063], [16.0772, 0.0, 7.4214], [18.5552, 0.0, 7.4043], [14.8404, 2.4711, 6.1833], [14.8392, 2.4707, 8.6559], [17.3108, 3.7096, 4.9437], [17.3329, 1.2335, 4.9525], [16.075, 4.9462, 7.4192], [18.5485, 4.9462, 7.4192], [14.8391, 7.4219, 6.1825], [24.7327, -2.4709, 8.6551], [7.4113, -1.2366, 4.9408], [17.3096, 6.1822, 4.944], [21.0209, 0.0, 7.4231], [23.4956, 0.0, 7.4248], [19.7869, 2.4631, 6.1807], [19.7854, 2.4739, 8.6544], [12.363, -6.1846, 4.9361], [22.2876, 1.2346, 4.9734]]}}, {"defect": "Al on Mo's site", "stoichiometric": {"effective formation energy, eV": {"r²SCAN": 1.36, "PBEsol": 1.35, "RPBE": 1.24}, "log10 of its share of the sites at 400 °C": {"r²SCAN": -9.4, "PBEsol": -9.2, "RPBE": -8.4}}, "0.2 at.% more Al": {"effective formation energy, eV": {"r²SCAN": 0.0, "PBEsol": 0.0, "RPBE": 0.0}, "log10 of its share of the sites at 400 °C": {"r²SCAN": -2.7, "PBEsol": -2.7, "RPBE": -2.7}}, "0.2 at.% more Mo": {"effective formation energy, eV": {"r²SCAN": 2.73, "PBEsol": 2.7, "RPBE": 2.48}, "log10 of its share of the sites at 400 °C": {"r²SCAN": -16.0, "PBEsol": -15.8, "RPBE": -14.2}}, "r²SCAN relaxation volume": 0.8, "in r²SCAN": {"parts": [{"part": "Al on Mo's site", "neighbours": {"Mo": "2 at 2.53, 8 at 3.03", "Al": "4 at 2.75"}, "Bader charge": 1.44, "Bader volume": 8.1}]}, "structure": {"elements, in order": "Al33Mo95", "positions": [[0.0024, 0.0, 0.0169], [12.3628, -7.4361, 2.4731], [4.949, -4.9496, -0.0008], [7.4184, -2.4776, 2.4731], [4.9555, 0.0, 0.0012], [7.4184, 2.4774, 2.4731], [4.9556, -0.0001, 4.9449], [17.3086, -7.4185, 7.4157], [4.949, 4.9496, -0.0008], [17.302, -2.4719, 2.4731], [9.8947, -4.9508, 0.0011], [12.3661, -2.4799, 2.4731], [9.8947, -4.9508, 4.945], [12.3629, -2.4721, 7.4238], [9.8915, -0.0001, -0.0068], [12.3662, 2.4798, 2.473], [9.8915, -0.0001, 4.9529], [12.3629, 2.4719, 7.4237], [9.8947, 4.9507, 0.0011], [12.3628, 7.4362, 2.473], [9.8948, 4.9507, 4.945], [22.2552, -2.472, 7.4146], [14.8413, -4.9428, 4.9469], [17.3086, -2.4739, 7.4227], [14.8392, -0.0001, -0.0044], [17.3022, 2.4718, 2.473], [14.8392, -0.0001, 4.9506], [17.3086, 2.4738, 7.4227], [14.8413, 4.9426, 4.9468], [17.3086, 7.4184, 7.4158], [19.7871, 0.0001, 4.9293], [22.2552, 2.4719, 7.4147], [21.0211, 0.0, 2.473], [3.7686, 0.0, 2.4732], [9.8796, -7.4297, 1.2308], [19.7718, 2.4628, 3.7153], [12.3688, -6.1746, 0.0059], [2.4857, 1.2422, 0.0104], [16.076, 4.9393, 2.473], [8.6587, -4.9539, 2.473], [4.9426, -2.4791, 1.2361], [14.8349, 7.4131, 3.71], [7.4216, -1.2379, 0.004], [7.4234, -3.7125, 0.0008], [6.1987, -0.0001, 2.473], [8.6702, -0.0001, 2.4731], [4.9426, 2.4791, 1.2361], [14.8349, -7.4132, 3.71], [7.4234, 3.7124, 0.0008], [7.4216, 1.2378, 0.0039], [25.9662, 0.0, 7.4124], [8.6542, -0.0001, 7.4282], [14.8396, -7.419, 6.1807], [24.7266, 2.4722, 8.653], [17.3157, -6.18, 4.9453], [7.4216, 1.2378, 4.9421], [16.076, -4.9394, 2.473], [8.6587, 4.9537, 2.473], [14.836, -2.4692, 1.2352], [14.836, -2.4692, 3.7109], [17.315, -1.237, -0.0061], [7.418, 6.1846, -0.0003], [11.1298, -4.9557, 2.473], [13.6034, -4.9553, 2.4731], [9.8952, -2.4748, 1.2371], [9.8952, -2.4748, 3.709], [12.3624, -1.236, -0.0016], [12.3637, -3.7094, -0.0047], [21.0211, 4.9461, 7.4192], [13.6019, -4.9462, 7.4192], [9.894, -2.4779, 6.1824], [19.7811, 7.4252, 8.6476], [12.3624, -1.236, 4.9478], [12.3637, -3.7094, 4.9509], [11.1288, -0.0001, 2.473], [13.5875, -0.0001, 2.473], [9.8952, 2.4746, 1.2371], [9.8952, 2.4746, 3.709], [12.3636, 3.7093, -0.0047], [12.3624, 1.2359, -0.0016], [11.1278, -0.0001, 7.4286], [13.5989, -0.0001, 7.4269], [9.894, 2.4777, 6.1823], [19.7811, -7.4253, 8.6475], [12.3636, 3.7093, 4.9508], [12.3624, 1.2359, 4.9477], [11.1298, 4.9556, 2.473], [13.6034, 4.9553, 2.473], [9.8794, 7.4295, 1.2308], [19.7718, -2.4627, 3.7154], [2.4858, -1.2422, 0.0103], [12.3687, 6.1746, 0.006], [21.0211, -4.9462, 7.4192], [13.6019, 4.9461, 7.4192], [19.7811, -2.4671, 6.1908], [19.7863, -2.4779, 8.656], [22.2704, -1.2423, 4.9357], [12.3688, 6.1746, 4.9401], [16.075, -4.9462, 7.4192], [18.548, -4.9462, 7.4192], [14.8342, -2.4723, 6.1855], [14.8396, -2.4734, 8.6577], [17.315, -1.237, 4.9522], [17.3103, -3.7077, 4.9465], [16.0589, 0.0, 2.4731], [18.4892, -0.0001, 2.4731], [14.8361, 2.4691, 1.2352], [14.836, 2.469, 3.7109], [7.418, -6.1847, -0.0003], [17.315, 1.2369, -0.0061], [16.0739, 0.0, 7.4261], [18.5465, 0.0, 7.4102], [14.8343, 2.4722, 6.1854], [14.8396, 2.4733, 8.6577], [17.3103, 3.7076, 4.9465], [17.315, 1.2369, 4.9522], [16.075, 4.9461, 7.4192], [18.548, 4.9461, 7.4192], [14.8396, 7.4189, 6.1807], [24.7266, -2.4723, 8.653], [7.4216, -1.2379, 4.9422], [17.3157, 6.1799, 4.9453], [21.0201, 0.0, 7.4098], [23.4912, 0.0, 7.4116], [19.7811, 2.4671, 6.1909], [19.7863, 2.4778, 8.6561], [12.3688, -6.1746, 4.9401], [22.2705, 1.2422, 4.9358]]}}, {"defect": "Mo on Al's site", "stoichiometric": {"effective formation energy, eV": {"r²SCAN": 1.36, "PBEsol": 1.35, "RPBE": 1.24}, "log10 of its share of the sites at 400 °C": {"r²SCAN": -9.4, "PBEsol": -9.2, "RPBE": -8.4}}, "0.2 at.% more Al": {"effective formation energy, eV": {"r²SCAN": 2.73, "PBEsol": 2.7, "RPBE": 2.48}, "log10 of its share of the sites at 400 °C": {"r²SCAN": -16.0, "PBEsol": -15.8, "RPBE": -14.2}}, "0.2 at.% more Mo": {"effective formation energy, eV": {"r²SCAN": 0.0, "PBEsol": 0.0, "RPBE": 0.0}, "log10 of its share of the sites at 400 °C": {"r²SCAN": -2.7, "PBEsol": -2.7, "RPBE": -2.7}}, "r²SCAN relaxation volume": 3.9, "in r²SCAN": {"parts": [{"part": "Mo on Al's site", "neighbours": {"Mo": "12 at 2.78"}, "Bader charge": -0.06, "Bader volume": 15.4}]}, "structure": {"elements, in order": "Al31Mo97", "positions": [[12.3691, -7.4154, 2.477], [4.946, -4.9464, 0.0002], [7.421, -2.4712, 2.4716], [4.9642, -0.0002, 0.0003], [7.4208, 2.4716, 2.4716], [4.9462, 0.0002, 4.946], [17.3074, -7.4153, 7.4153], [4.9463, 4.9463, 0.0003], [17.3077, -2.4768, 2.477], [9.8922, -4.9282, -0.0001], [12.364, -2.4714, 2.4716], [9.8922, -4.946, 4.9462], [12.3693, -2.4771, 7.4157], [9.8923, -0.0001, -0.0003], [12.3636, 2.4717, 2.4715], [9.8919, 0.0002, 4.9281], [12.369, 2.477, 7.4152], [9.8921, 4.9281, -0.0001], [12.3695, 7.4155, 2.4769], [9.8921, 4.9462, 4.9461], [22.2561, -2.4715, 7.4208], [14.8383, -4.9461, 4.9465], [17.313, -2.4717, 7.4208], [14.8207, 0.0001, -0.0003], [17.3074, 2.4773, 2.4772], [14.838, 0.0, 4.9462], [17.3129, 2.4715, 7.421], [14.8384, 4.9462, 4.9464], [17.3076, 7.4152, 7.4152], [19.7846, -0.0002, 4.9637], [22.256, 2.4715, 7.4208], [21.0181, 0.0, 2.4875], [3.7139, 0.0002, 2.4632], [9.8921, -7.4044, 1.2336], [19.7845, 2.4634, 3.7139], [12.3554, -6.1783, -0.0001], [2.4886, 1.2342, 0.0], [16.0753, 4.9472, 2.4738], [8.6541, -4.943, 2.4775], [4.9494, -2.4776, 1.2382], [14.8395, 7.4187, 3.7095], [7.4209, -1.2365, -0.0001], [7.4199, -3.707, 0.0001], [6.1858, 0.0001, 2.4723], [8.6561, 0.0, 2.4712], [4.9493, 2.4776, 1.2382], [14.8394, -7.4184, 3.7095], [7.42, 3.707, 0.0001], [7.4208, 1.2364, 0.0], [25.9631, -0.0001, 7.4294], [8.6588, 0.0001, 7.4045], [14.8374, -7.4187, 6.1832], [24.7276, 2.4774, 8.6544], [17.3109, -6.1827, 4.9453], [7.4149, 1.2382, 4.943], [16.0752, -4.947, 2.4739], [8.6541, 4.9432, 2.4774], [14.8354, -2.4773, 1.2382], [14.8376, -2.4735, 3.7095], [17.2965, -1.234, 0.0], [7.4291, 6.1785, 0.0002], [11.1303, -4.9431, 2.4774], [13.6015, -4.9452, 2.4738], [9.8924, -2.4716, 1.2363], [9.8924, -2.472, 3.7068], [12.3641, -1.2366, -0.0001], [12.3643, -3.7069, 0.0], [21.0224, 4.9431, 7.4148], [13.6015, -4.9471, 7.4188], [9.8923, -2.4629, 6.1783], [19.7843, 7.404, 8.6584], [12.3696, -1.2379, 4.9433], [12.3658, -3.7091, 4.9454], [11.129, -0.0001, 2.4714], [13.5991, 0.0001, 2.4722], [9.8923, 2.4715, 1.2363], [9.8924, 2.4722, 3.7067], [12.3642, 3.7067, 0.0], [12.3639, 1.2363, 0.0], [11.1263, 0.0, 7.4037], [13.6064, 0.0001, 7.4296], [9.8922, 2.4634, 6.1783], [19.7844, -7.4042, 8.6583], [12.3658, 3.7095, 4.9453], [12.3696, 1.2383, 4.9432], [11.1302, 4.9434, 2.4774], [13.6016, 4.9453, 2.4738], [9.8922, 7.4039, 1.2338], [19.7847, -2.4632, 3.7138], [2.4881, -1.2337, -0.0001], [12.3551, 6.1784, 0.0001], [21.0226, -4.9431, 7.4148], [13.6015, 4.9472, 7.4188], [19.7845, -2.472, 6.1852], [19.7845, -2.4718, 8.6558], [22.2621, -1.238, 4.9491], [12.3659, 6.183, 4.947], [16.0752, -4.9453, 7.4189], [18.5465, -4.9431, 7.4148], [14.8392, -2.4735, 6.1831], [14.8415, -2.4776, 8.6544], [17.307, -1.2379, 4.9494], [17.3108, -3.7091, 4.9471], [16.0705, 0.0001, 2.4632], [18.5505, 0.0003, 2.4879], [14.8354, 2.4774, 1.2383], [14.8374, 2.4737, 3.7095], [7.4291, -6.1785, 0.0001], [17.2969, 1.2337, 0.0002], [16.0776, 0.0, 7.4203], [18.5481, 0.0, 7.4203], [14.8392, 2.4737, 6.1831], [14.8414, 2.4776, 8.6543], [17.3108, 3.7093, 4.9472], [17.307, 1.2381, 4.9493], [16.075, 4.9452, 7.4188], [18.5463, 4.9431, 7.4148], [14.8375, 7.4189, 6.1831], [24.7278, -2.4774, 8.6545], [7.4148, -1.2379, 4.9432], [17.3109, 6.1829, 4.9453], [21.0209, -0.0001, 7.4203], [23.4915, 0.0, 7.4201], [19.7844, 2.4723, 6.1854], [19.7845, 2.4714, 8.6556], [12.3659, -6.1828, 4.947], [22.262, 1.2382, 4.9492], [0.0003, -0.0004, -0.0009]]}}, {"defect": "Al interstitial", "stoichiometric": {"effective formation energy, eV": {"r²SCAN": 7.15, "PBEsol": 7.08, "RPBE": 6.6}, "log10 of its share of the sites at 400 °C": {"r²SCAN": -48.3, "PBEsol": -47.8, "RPBE": -44.2}}, "0.2 at.% more Al": {"effective formation energy, eV": {"r²SCAN": 6.13, "PBEsol": 6.07, "RPBE": 5.67}, "log10 of its share of the sites at 400 °C": {"r²SCAN": -43.3, "PBEsol": -42.9, "RPBE": -39.9}}, "0.2 at.% more Mo": {"effective formation energy, eV": {"r²SCAN": 8.17, "PBEsol": 8.1, "RPBE": 7.53}, "log10 of its share of the sites at 400 °C": {"r²SCAN": -53.3, "PBEsol": -52.7, "RPBE": -48.5}}, "r²SCAN relaxation volume": 22.6, "in r²SCAN": {"parts": [{"part": "Al interstitial", "neighbours": {"Mo": "1 at 2.30, 2 at 2.43, 2 at 2.63, 2 at 2.86", "Al": "2 at 2.44"}, "Bader charge": 0.89, "Bader volume": 8.9}], "dumbbell": "Al and Mo share Mo's site, 2.30 Å apart along about ⟨011⟩.", "other atoms far off any site, with that distance": [["Mo", 1.35]]}, "structure": {"elements, in order": "Al33Mo96", "positions": [[-0.006, -0.0031, 0.002], [12.3832, -7.4065, 2.4747], [4.9411, -4.9448, 0.0338], [7.4123, -2.4915, 2.4839], [4.9411, -0.0668, -0.0335], [7.4987, 2.3291, 2.4818], [4.9521, 0.0004, 4.9276], [17.3135, -7.4232, 7.4414], [4.8667, 4.955, -0.1439], [17.4463, -2.2551, 2.3703], [9.9053, -4.9495, 0.0296], [12.2864, -2.4578, 2.4383], [9.8812, -4.9444, 4.9442], [12.3662, -2.4785, 7.4162], [9.8982, -0.0032, -0.0093], [12.3523, 2.5028, 2.4695], [9.8704, 0.0022, 4.9479], [12.3595, 2.4639, 7.4159], [9.8744, 4.948, 0.0125], [12.3764, 7.4174, 2.4747], [9.971, 4.9116, 4.9613], [22.2796, -2.4711, 7.4213], [14.7044, -5.0481, 5.1629], [17.3205, -2.4453, 7.5063], [14.8364, 0.0223, -0.004], [17.3164, 2.5071, 2.4744], [14.8295, 0.0869, 4.9736], [17.3165, 2.4397, 7.3523], [14.8452, 4.9571, 4.9277], [17.3055, 7.4007, 7.4195], [19.7837, -0.0028, 4.9406], [22.2637, 2.4753, 7.4159], [6.1822, 4.2716, 1.7989], [21.0293, 0.0015, 2.4701], [3.7067, -0.0135, 2.4666], [9.9078, -7.4137, 1.2405], [19.7988, 2.4795, 3.7062], [12.3607, -6.2, -0.0073], [2.4607, 1.2216, -0.0055], [16.0749, 4.9508, 2.4777], [8.6691, -4.9413, 2.48], [4.9433, -2.4827, 1.2403], [14.8396, 7.4164, 3.7103], [7.4236, -1.252, 0.0163], [7.4251, -3.7221, 0.0246], [6.1714, -0.037, 2.4602], [8.6552, -0.0378, 2.4653], [4.8763, 2.3191, 1.1607], [14.872, -7.3873, 3.6965], [7.489, 3.6339, -0.1537], [7.4183, 1.1869, -0.0442], [25.9673, -0.0031, 7.4159], [8.6495, -0.0052, 7.4205], [14.8499, -7.457, 6.1983], [24.7295, 2.4809, 8.6627], [17.3393, -6.1924, 4.992], [7.4182, 1.2309, 4.966], [16.076, -3.9932, 3.4246], [8.6046, 4.9907, 2.5314], [14.8102, -2.427, 1.2267], [14.582, -2.1856, 3.6907], [17.3001, -1.2207, -0.0382], [7.3855, 6.1697, 0.0325], [11.1531, -4.9469, 2.4778], [13.653, -4.8875, 2.5176], [9.8804, -2.4735, 1.2378], [9.878, -2.475, 3.7181], [12.3683, -1.2217, -0.0088], [12.3673, -3.7049, -0.0034], [21.013, 4.9433, 7.4205], [13.5874, -4.9459, 7.4845], [9.8805, -2.4734, 6.1902], [19.7696, 7.412, 8.6587], [12.3068, -1.2056, 4.9657], [12.3288, -3.6827, 4.9452], [11.1085, 0.0194, 2.471], [13.5626, 0.0734, 2.447], [9.897, 2.4659, 1.2191], [9.8905, 2.4698, 3.7141], [12.3498, 3.7137, 0.0053], [12.3614, 1.2452, -0.006], [11.1174, -0.0087, 7.4244], [13.5863, -0.0082, 7.4105], [9.8895, 2.4645, 6.1974], [19.7886, -7.4249, 8.6643], [12.377, 3.711, 4.9455], [12.3478, 1.2542, 4.9398], [11.1045, 4.9509, 2.4721], [13.5884, 4.9531, 2.4778], [9.9208, 7.4168, 1.2366], [19.8212, -2.4738, 3.7365], [2.464, -1.2456, -0.0069], [12.3511, 6.1794, 0.0062], [21.0414, -4.9482, 7.4385], [13.6024, 4.9385, 7.3813], [19.8432, -2.4532, 6.2136], [19.8021, -2.4792, 8.6733], [22.2692, -1.2288, 4.9457], [12.3794, 6.1914, 4.9442], [16.1034, -4.953, 7.4901], [18.5873, -4.9724, 7.4925], [14.8708, -2.475, 6.1693], [14.8307, -2.4998, 8.6422], [17.279, -1.2501, 4.9439], [17.5672, -3.7289, 5.2347], [16.0465, 0.0713, 2.466], [18.5626, 0.066, 2.4731], [14.8351, 2.4935, 1.2332], [14.8325, 2.4978, 3.697], [7.4225, -6.1858, 0.0204], [17.3128, 1.2436, 0.0078], [16.0749, -0.0163, 7.4029], [18.5637, -0.0085, 7.411], [14.834, 2.4894, 6.1671], [14.8393, 2.4291, 8.6059], [17.3143, 3.7134, 4.9365], [17.3192, 1.2229, 4.9193], [16.0863, 4.9334, 7.3821], [18.5509, 4.9398, 7.4054], [14.8452, 7.4242, 6.1799], [24.7317, -2.4531, 8.65], [7.4124, -1.2392, 4.951], [17.3102, 6.1835, 4.9433], [21.0325, 0.0053, 7.4105], [23.5005, 0.0015, 7.4139], [19.7935, 2.4664, 6.1735], [19.797, 2.4678, 8.6406], [12.3374, -6.1824, 4.9434], [22.2726, 1.2398, 4.9388]]}}, {"defect": "Al interstitial", "stoichiometric": {"effective formation energy, eV": {"r²SCAN": 7.26, "PBEsol": 7.19, "RPBE": 6.74}, "log10 of its share of the sites at 400 °C": {"r²SCAN": -49.2, "PBEsol": -48.7, "RPBE": -45.4}}, "0.2 at.% more Al": {"effective formation energy, eV": {"r²SCAN": 6.23, "PBEsol": 6.17, "RPBE": 5.81}, "log10 of its share of the sites at 400 °C": {"r²SCAN": -44.2, "PBEsol": -43.8, "RPBE": -41.0}}, "0.2 at.% more Mo": {"effective formation energy, eV": {"r²SCAN": 8.28, "PBEsol": 8.2, "RPBE": 7.67}, "log10 of its share of the sites at 400 °C": {"r²SCAN": -54.2, "PBEsol": -53.6, "RPBE": -49.7}}, "r²SCAN relaxation volume": 22.1, "in r²SCAN": {"parts": [{"part": "Al interstitial", "neighbours": {"Al": "1 at 2.24, 1 at 2.62", "Mo": "3 at 2.29, 3 at 2.82"}}]}}, {"defect": "Mo interstitial", "stoichiometric": {"effective formation energy, eV": {"r²SCAN": 7.68, "PBEsol": 7.61, "RPBE": 7.11}, "log10 of its share of the sites at 400 °C": {"r²SCAN": -52.0, "PBEsol": -51.5, "RPBE": -47.7}}, "0.2 at.% more Al": {"effective formation energy, eV": {"r²SCAN": 8.02, "PBEsol": 7.95, "RPBE": 7.42}, "log10 of its share of the sites at 400 °C": {"r²SCAN": -53.7, "PBEsol": -53.2, "RPBE": -49.2}}, "0.2 at.% more Mo": {"effective formation energy, eV": {"r²SCAN": 7.34, "PBEsol": 7.28, "RPBE": 6.8}, "log10 of its share of the sites at 400 °C": {"r²SCAN": -50.3, "PBEsol": -49.9, "RPBE": -46.3}}, "r²SCAN relaxation volume": 25.9, "in r²SCAN": {"parts": [{"part": "Mo interstitial", "neighbours": {"Mo": "3 at 2.32, 3 at 2.86", "Al": "1 at 2.33, 1 at 2.58"}}]}, "structure": {"elements, in order": "Al32Mo97", "positions": [[12.3718, -7.3827, 2.5597], [4.9154, -4.9367, 0.0066], [7.415, -2.4772, 2.4773], [5.0866, -0.0689, 0.0118], [7.4589, 2.473, 2.4868], [4.9556, -0.0066, 4.9769], [17.2249, -7.4129, 7.3828], [4.9443, 4.938, -0.0013], [17.3098, -2.4748, 2.4748], [9.8805, -4.8057, 0.0688], [12.3652, -2.4867, 2.4335], [9.8857, -4.9769, 4.9367], [12.4019, -2.5597, 7.4129], [9.91, 0.0177, -0.0176], [12.3708, 2.4734, 2.457], [9.8235, -0.0117, 4.8058], [12.4081, 2.5157, 7.3767], [9.8999, 4.9139, -0.0165], [12.3634, 7.4285, 2.4795], [9.8936, 4.9443, 4.9543], [22.258, -2.4569, 7.4139], [14.8415, -4.9431, 4.9431], [17.2979, -2.4334, 7.4194], [14.8062, 0.0166, -0.0076], [17.3051, 2.4711, 2.4639], [14.8303, 0.0013, 4.9481], [17.3277, 2.4785, 7.4189], [14.8308, 4.9385, 4.9538], [17.3208, 7.4129, 7.4212], [19.8012, 0.0077, 4.9784], [22.2526, 2.468, 7.4243], [-0.3169, -0.3168, 0.3166], [21.0377, 0.0053, 2.4973], [3.7441, -0.0188, 2.5379], [9.9055, -7.407, 1.2187], [19.7733, 2.462, 3.695], [12.329, -6.176, 0.0092], [2.9313, 1.3007, 0.2775], [16.0644, 4.9496, 2.4843], [8.641, -4.9557, 2.4806], [4.9366, -2.4806, 1.2514], [14.8418, 7.4081, 3.7203], [7.4547, -1.2344, 0.0056], [7.386, -3.6845, -0.0013], [6.2078, 0.0013, 2.5063], [8.6579, -0.0055, 2.4377], [5.0426, 2.5039, 1.2848], [14.864, -7.4212, 3.7358], [7.4433, 3.7153, 0.0018], [7.4535, 1.2488, 0.0042], [25.9818, -0.0113, 7.4304], [8.6736, 0.0133, 7.4071], [14.8231, -7.4146, 6.1856], [24.715, 2.4821, 8.6633], [17.3176, -6.1678, 4.946], [7.4138, 1.2387, 4.9449], [16.0865, -4.9419, 2.4751], [8.6604, 4.9331, 2.4839], [14.8253, -2.4839, 1.2319], [14.8426, -2.475, 3.6981], [17.1841, -1.2739, -0.0037], [7.4176, 6.1632, 0.0022], [11.131, -4.9448, 2.4785], [13.6168, -4.9459, 2.467], [9.8867, -2.4377, 1.2344], [9.8936, -2.5062, 3.6845], [12.3667, -1.231, -0.012], [12.3743, -3.7071, -0.0182], [21.0137, 4.9305, 7.4103], [13.599, -4.9614, 7.4146], [9.8734, -2.5379, 6.1482], [19.7898, 7.3947, 8.6391], [12.396, -1.2847, 4.8499], [12.3633, -3.7358, 4.9207], [11.1411, -0.0042, 2.4389], [13.6076, -0.0017, 2.4491], [9.9043, 2.4744, 1.2311], [9.9105, 2.4821, 3.7071], [12.3647, 3.7139, -0.0015], [12.3646, 1.2428, -0.0073], [11.1927, -0.2775, 6.9615], [13.6085, -0.0091, 7.4558], [9.8831, 2.4368, 6.1761], [19.5071, -6.9612, 8.5916], [12.359, 3.7051, 4.941], [12.3699, 1.2168, 4.8926], [11.1323, 4.9378, 2.4799], [13.5966, 4.9492, 2.48], [9.896, 7.2918, 1.2739], [19.7825, -2.4747, 3.729], [2.4851, -1.2186, -0.0132], [12.3542, 6.1973, 0.0113], [21.0013, -4.8924, 7.4147], [13.5974, 4.9514, 7.4256], [19.7829, -2.449, 6.177], [19.7804, -2.4388, 8.6435], [22.2631, -1.2443, 4.9559], [12.3634, 6.1787, 4.9461], [16.0488, -4.9205, 7.4213], [18.4998, -4.8498, 7.3886], [14.8386, -2.467, 6.1678], [14.8397, -2.4785, 8.6536], [17.3007, -1.2318, 4.9593], [17.3096, -3.698, 4.942], [16.0555, -0.0022, 2.4748], [18.5106, 0.0038, 2.6004], [14.8287, 2.4786, 1.2444], [14.8385, 2.4711, 3.7137], [7.3544, -6.1482, 0.0189], [17.287, 1.2531, -0.0051], [16.0775, 0.0183, 7.4103], [18.5536, 0.012, 7.4179], [14.8437, 2.4668, 6.1872], [14.8923, 2.4776, 8.6756], [17.3046, 3.7043, 4.9431], [17.3048, 1.24, 4.9545], [16.0709, 4.9462, 7.4212], [18.5402, 4.9364, 7.4138], [14.8414, 7.4123, 6.188], [24.7223, -2.4798, 8.6524], [7.4117, -1.2513, 4.9558], [17.3004, 6.1721, 4.9428], [21.0274, 0.0073, 7.4199], [23.4985, 0.0015, 7.4199], [19.7861, 2.4725, 6.1784], [19.792, 2.4724, 8.6495], [12.37, -6.1856, 4.9615], [22.2666, 1.2291, 4.9618], [1.0276, 1.0278, -1.0274]]}}], "run_times": ["r²SCAN relaxation of the crystal, and its stresses in each functional, in our DFT code (8 atoms): 27 s on 16 vCPUs (AMD EPYC).", "r²SCAN relaxation in our DFT code (128 atoms): 14 s on 16 vCPUs (AMD EPYC).", "r²SCAN single point, with a search for lower electronic states, in our DFT code (128 atoms): 438 s on 16 vCPUs (AMD EPYC).", "PBEsol single point, with a search for lower electronic states, in our DFT code, 8 runs (127 to 129 atoms): 16 to 19 s each on one H200.", "RPBE single point, with a search for lower electronic states, in our DFT code, 8 runs (127 to 129 atoms): 16 to 26 s each on one H200.", "r²SCAN vibrations in our DFT code, 8 runs (127 to 129 atoms): 17 to 672 s each on one H200.", "search for forms on a learned potential, 6 runs (127 to 129 atoms): 28 to 491 s each on 16 vCPUs (AMD EPYC, Intel Xeon).", "r²SCAN single points on proposed structures in our DFT code, 6 runs (127 to 129 atoms): 8 to 16 s each on one H200.", "r²SCAN relaxation in our DFT code, 11 runs (127 to 129 atoms): 10 to 18 s each on one H200.", "r²SCAN single point, with a search for lower electronic states, in our DFT code, 7 runs (127 to 129 atoms): 24 to 28 s each on one H200."]}